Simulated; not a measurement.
{"formula": "Zn4OF6", "space_group": "P4_2/nmc", "property": "lattice thermal conductivity", "of": {"temperature_K": 300}, "method": {"name": "harmonic phonons by finite displacements in r²SCAN", "program": "Our DFT code for the forces and phonopy 4.13 for the interpolation, with our own scripts for the force constants and sums", "known_error": "In our tests of r²SCAN, 11 of 136 crystals with a measured structure had an imaginary mode, and in 7 crystals whose lowest mode was at 20i to 73i cm⁻¹, VASP's lay within 9 cm⁻¹ of it."}, "notes": ["The remaining notes are on the crystal's structure and ground state.", "The gap of a halide in r²SCAN is typically 25 to 35% too narrow, by our tests."], "caution": "Some of these results are doubtful; see the notes after them.", "values": {"conductivity_W_per_m_K": null}, "structure": {"origin_choice": 2, "cell": {"a": 6.864, "c": 5.067}, "sites": [["Zn", "8g", 0.25, 0.5067, 0.0523], ["O", "2a", 0.75, 0.25, 0.75], ["F", "4d", 0.25, 0.25, 0.3989], ["F", "8f", 0.5427, 0.4573, 0.25]], "relaxed_in": "r²SCAN", "starting_structure": "a guess, made by putting other elements into another crystal's structure, and relaxing or resizing it with learned potentials"}, "ground_state": {"method": "r²SCAN", "program": "our DFT code", "energy_above_hull_meV_per_atom": 41, "magnetic_order": "none"}, "notes_on_the_results": {"notes": ["No conductivity was calculated, since the Boltzmann equation needs every phonon to be real.", "There are imaginary modes at 6 of the 6 wavevectors that were calculated. The lowest calculated mode is 75i cm⁻¹ at M. It has 84% of its kinetic energy on F and 15% on Zn. F moves furthest. So the crystal would distort at 0 K, unless zero-point motion prevents it. Heat can make such a structure stable, which harmonic phonons can't show.", "The remaining notes are on the crystal's structure and ground state.", "Learned potentials relaxed some other structures of this formula and put them higher, and DFT didn't calculate them, so one may still be lower."]}, "run_times": {"this_property": ["Our DFT code, r²SCAN single point (22 atoms, 64 k-points): 14 s on 4 vCPUs (AMD EPYC).", "Our DFT code, r²SCAN single point, 48 runs: from 8 s (22 atoms, 64 k-points) to 23 s (44 atoms, 32 k-points) on 16 vCPUs (AMD EPYC), summing to 13 min.", "Our DFT code, r²SCAN DFPT permittivity and Born charges with their ground state (22 atoms, 48 k-points, further k-points of its own for the field's response): 21 s on 16 vCPUs (AMD EPYC).", "phonopy, phonon spectrum and thermal properties from given force constants (22 atoms): 4 s on 4 vCPUs (AMD EPYC).", "phonopy, phonon density of states from given force constants (22 atoms): 2 s on 4 vCPUs (AMD EPYC).", "Together these used 3.5 vCPU-hours."]}}